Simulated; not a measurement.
{"subject": "a clean grain boundary", "material": "WSi2 (C11b)", "boundary": "(301)[010] symmetric tilt boundary", "method": "Plane-wave PAW DFT in our DFT code, at 0 K, without vibrations or spin–orbit coupling. The cell is a periodic bicrystal of 72 atoms, with two equivalent boundaries about 13 Å apart. r²SCAN relaxed its atoms (to 0.01 eV/Å, from a shaken start in place of the program's test for saddles) and its third vector, with the other two held at r²SCAN's bulk lattice. The boundary's energy is the bicrystal's excess over the perfect crystal, on the same k-points in the plane. The work of separation is the energy to part one boundary into two faces in 2 times its repeat, so it has no plastic work and no larger reconstruction. The faces are as the cut leaves them, and may keep part of the boundary. They may also be rough, or rebuild within that repeat as they relax. r²SCAN relaxed the faces on a coarser mesh, and their energy is on one as fine as the bicrystal's. The values in PBEsol and RPBE are single points on r²SCAN's structures, scaled evenly to each method's own bulk volume. The bicrystal's mesh has 88 k-points, a Gaussian smearing of 0.15 eV is extrapolated to none, and the smooth cutoff's middle is 450 eV in r²SCAN, 450 eV in PBEsol and 450 eV in RPBE. The search for lower electronic states was on for these energies.", "search": "Potentials only proposed the structures. 854 trials, many with annealing, varied the grains' slide and the boundary's number of atoms, in repeats of up to 2 coincidence cells, at the crystal's own composition. Most ran on the learned potential NEP89, and the learned potential PET-MAD ranked the best. The first two searches, which were independent, ended on the same energy. r²SCAN relaxed 5 candidates, and this is the lowest that ended soundly, or the simplest within 0.003 J/m² plus 0.7% of it. The cut is the weakest that the potential found in 637 trials, in the boundary's own repeat and a larger one. It tried flat and wavy cuts, and others from annealing which side each atom goes to, on a fitted count of broken bonds.", "lab_check": "Our energies of conducting compounds' boundaries have no lab check, as we found no usable measurement.", "our_tests": "These are of samples from all our crystals. Of 62 boundaries searched again, about three times as long and from other seeds, 4 fell by 3 to 5% in energy and no other by over 1%. In 30, grains 1.7 times as thick changed the energy by 1.3% on average (at most 6.5%), and the excess volume by 0.03 Å (10% of its mean). Relaxing 13 again, with no symmetry and the program's own tolerances and test for saddles, left 12 within 0.5%, while one grain of the other transformed. On six, VASP's r²SCAN was within 3% of our DFT code's in the work of separation, and in the energy within 4%, or 0.003 J/m² for a twin of 0.02.", "doubts": ["Its work of separation is an upper bound, as a larger repeat or a further search may find a weaker cut."], "geometry": {"relation": "The upper grain is the lower one turned by 180° about the boundary's normal.", "disorientation_deg": 16, "lower_grain's_directions": {"x": "[010]", "y": "[-103]"}, "r²SCAN_lattice_constants_A": [3.212, 3.212, 7.804], "in_series": ["symmetric tilt about [010], at 164° (the tilt angle, which is 0° on (001))", "twins by 180° about the boundary's normal"]}, "boundary_energy_J_m2": {"r²SCAN": 1.831, "PBEsol": 1.873, "RPBE": 1.653}, "work_of_separation_J_m2": {"r²SCAN": 3.64, "PBEsol": 3.89, "RPBE": 3.08}, "agreement": "The methods agree on the sign of the boundary's energy, and span 12% of r²SCAN's value. The methods agree on the sign of the work of separation, and span 22% of r²SCAN's value.", "r²SCAN_plain_faces": {"about": "r²SCAN relaxed the perfect crystal's slab, 14 Å thick or more and in its smallest repeat, at the flat cut on this plane that the potential found weakest. Where the grains' planes differ, it's the mean of their two slabs. The work to those faces is the work of that cleaving less the boundary's energy.", "work_of_cleaving_the_perfect_crystal_J_m2": 5.42, "work_of_separation_to_those_faces_J_m2": 3.59}, "r²SCAN_form": {"about": "A bond joins unlike atoms within 3.27 Å, so any between like atoms go uncounted. An atom is disturbed if its nearest shells, of twelve or more atoms, lie, as a root mean square, over a tenth of the shortest bond from their places in either grain. A hole's radius is the distance from its middle to the nearest nucleus. Counts are for one boundary.", "excess_volume_A3_per_A2": 0.32, "repeat_in_coincidence_cells": 1, "repeat's_area_A2": 37.9, "the_boundary's_plane_is": "no mirror or glide plane", "disturbed_atoms_per_nm2": 50.1, "net_bonds_missing_per_nm2": 13.2, "bonds_cut_in_separation_per_nm2": 22.4, "shortest_distances_A": {"bicrystal": {"Si–Si": 2.22, "Si–W": 2.4, "W–W": 3.01}, "bulk": {"Si–Si": 2.58, "Si–W": 2.61, "W–W": 3.21}}, "roomiest_hole's_radius_A": {"bicrystal": 2.1, "bulk": 1.74}}, "r²SCAN_sites": {"about": "The 12 most disturbed of the boundary's unlike sites, and then the bulk's.", "columns": ["element", "height_over_the_boundary_A", "in_each_repeat", "bonds", "shortest_bond_A", "mean_bond_A", "voronoi_volume_A3"], "rows": [["Si", 0.66, 1, 3, 2.4, 2.47, 14.7], ["Si", 0.5, 1, 5, 2.52, 2.64, 14.7], ["Si", -1.19, 1, 4, 2.44, 2.59, 14.8], ["Si", -1.99, 1, 5, 2.45, 2.69, 14.1], ["W", -1.4, 1, 9, 2.52, 2.58, 13.7], ["Si", -1.66, 1, 4, 2.55, 2.6, 14.3], ["Si", -0.37, 1, 4, 2.56, 2.69, 13.6], ["W", 0.98, 1, 10, 2.59, 2.68, 14.6], ["W", 2.45, 1, 9, 2.4, 2.53, 12.7], ["W", -0.06, 1, 8, 2.56, 2.67, 15.6], ["Si", 2.69, 1, 5, 2.54, 2.63, 13.7], ["W", -2.49, 1, 8, 2.44, 2.53, 13.6], ["W", "bulk", null, 10, 2.61, 2.61, 13.4], ["Si", "bulk", null, 5, 2.61, 2.61, 13.4]]}, "r²SCAN_other_forms": [{"repeat_in_coincidence_cells": 2, "boundary_energy_J_m2": 2.03, "excess_volume_A3_per_A2": 0.4}, {"repeat_in_coincidence_cells": 1, "boundary_energy_J_m2": 2.039, "excess_volume_A3_per_A2": 0.4}], "r²SCAN_structure": {"about": "The relaxed bicrystal, in Cartesian Å. One boundary lies at z = 13.05, and the other at about 0.", "cell": [[3.212, 0.0, 0.0], [-1.606, 11.815, 0.0], [0.0, 0.0, 26.096]], "atoms": ["Si 2.41 1.75 0.50", "Si -0.80 11.62 0.66", "W 0.80 3.93 0.98", "Si 0.80 6.56 1.38", "Si 0.80 9.20 1.69", "W 0.80 11.74 2.45", "Si 2.41 2.48 2.69", "Si 2.41 5.03 2.77", "W -0.80 7.62 3.18", "Si -0.80 10.17 3.60", "Si 0.80 1.00 4.05", "W 0.80 3.59 4.32", "Si 0.80 6.15 4.61", "Si 0.80 8.68 4.99", "W 0.80 11.27 5.42", "Si 2.41 2.08 5.76", "Si 2.41 4.64 6.07", "W -0.80 7.20 6.44", "Si -0.80 9.78 6.79", "Si 0.80 0.52 7.14", "W 0.80 3.14 7.49", "Si 0.80 5.72 7.85", "Si 0.80 8.26 8.21", "W 0.80 10.84 8.55", "Si 2.41 1.62 8.86", "Si 2.41 4.23 9.25", "W -0.80 6.77 9.68", "Si -0.80 9.35 9.99", "Si 0.80 0.12 10.34", "W 0.80 2.72 10.56", "Si 0.80 5.12 11.06", "Si 0.80 7.90 11.38", "W 0.80 10.43 11.65", "Si 2.41 1.41 11.86", "Si -0.80 6.37 12.68", "W 2.41 3.83 12.98", "Si -0.80 10.06 13.55", "Si 2.41 0.20 13.71", "W 0.80 7.88 14.03", "Si 0.80 5.26 14.43", "Si 0.80 2.62 14.74", "W 0.80 0.07 15.49", "Si -0.80 9.34 15.73", "Si -0.80 6.79 15.82", "W 2.41 4.19 16.23", "Si 2.41 1.64 16.64", "Si 0.80 10.82 17.10", "W 0.80 8.23 17.37", "Si 0.80 5.67 17.66", "Si 0.80 3.13 18.03", "W 0.80 0.54 18.47", "Si -0.80 9.74 18.81", "Si -0.80 7.17 19.12", "W 2.41 4.62 19.49", "Si 2.41 2.04 19.84", "Si 0.80 11.29 20.19", "W 0.80 8.67 20.54", "Si 0.80 6.09 20.90", "Si 0.80 3.55 21.26", "W 0.80 0.98 21.60", "Si -0.80 10.20 21.91", "Si -0.80 7.59 22.30", "W 2.41 5.04 22.73", "Si 2.41 2.47 23.04", "Si 0.80 11.69 23.39", "W 0.80 9.09 23.61", "Si 0.80 6.70 24.11", "Si 0.80 3.92 24.43", "W 0.80 1.38 24.70", "Si -0.80 10.40 24.91", "Si 2.41 5.45 25.72", "W -0.80 7.99 26.03"]}, "run_times": ["search for the boundary's low forms, on the learned potential NEP89 (in LAMMPS) and the learned potential PET-MAD, 2 runs: 644 to 706 s each on 16 vCPUs (AMD EPYC).", "r²SCAN relaxation of the bulk, in our DFT code (3 atoms): 136 s on 16 vCPUs (AMD EPYC).", "r²SCAN relaxation of one form of the boundary, with single points of it and of the perfect crystal, in our DFT code, 4 runs (72 atoms): 187 to 274 s each on 16 vCPUs (AMD EPYC, Intel Xeon).", "r²SCAN relaxation of one form of the boundary, with single points of it and of the perfect crystal, in our DFT code (144 atoms): 298 s on 32 vCPUs (AMD EPYC).", "r²SCAN single points of the bicrystal and the perfect crystal, in our DFT code, 2 runs (72 atoms): 594 to 763 s each on 16 vCPUs (AMD EPYC).", "search for the weakest cut, on the learned potential PET-MAD, 2 runs (72 to 144 atoms): 88 to 216 s each on 16 vCPUs (AMD EPYC, Intel Xeon).", "r²SCAN relaxation and single point of the cleaved cell, in our DFT code, 2 runs (72 atoms): 1,184 to 1,484 s each on 16 vCPUs (AMD EPYC).", "search for the weakest cut, by annealing on broken bonds and then on the learned potential PET-MAD, 2 runs (72 to 144 atoms): 159 to 285 s each on 16 vCPUs (AMD EPYC).", "r²SCAN relaxation and single point of the cleaved cell, in our DFT code, 2 runs (42 to 144 atoms): 28 to 68 s each on one H100.", "PBEsol relaxation of the bulk, in our DFT code (3 atoms): 106 s on 16 vCPUs (AMD EPYC).", "PBEsol single points of the bicrystal and the perfect crystal, in our DFT code (72 atoms): 194 s on 16 vCPUs (AMD EPYC).", "PBEsol single point of the cleaved cell, in our DFT code (144 atoms): 26 s on one H100.", "RPBE relaxation of the bulk, in our DFT code (3 atoms): 105 s on 16 vCPUs (AMD EPYC).", "RPBE single points of the bicrystal and the perfect crystal, in our DFT code (72 atoms): 260 s on 16 vCPUs (AMD EPYC).", "RPBE single point of the cleaved cell, in our DFT code (144 atoms): 33 s on one H100.", "r²SCAN single points of the bicrystal and the perfect crystal, in our DFT code (144 atoms): 487 s on 32 vCPUs (AMD EPYC).", "search for the perfect crystal's weakest flat cut, on the learned potential PET-MAD (42 atoms): 31 s on 8 vCPUs (AMD EPYC)."]}